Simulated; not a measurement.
{"formula": "YVSn", "space_group": "P4/nmm", "property": "Bader charges", "method": {"name": "r²SCAN, with Bader's analysis of the density", "program": "our DFT code", "known_error": "In our tests on over 100 crystals, our DFT code's and VASP's mean charges of an element differed by 0.01 e in the median, and by about 0.3 e at most, in perchlorates, where our DFT code's match a calculation with all the electrons."}, "notes": ["A Bader charge is not an oxidation state: in a salt it's usually smaller, and in an alloy it also counts how the atoms share the space.", "Our own script averages the atoms' charges, and gives any maximum of the density on a bond between two like atoms of a non-metal or metalloid to those atoms.", "Electrons between the atoms, as in an electride, count as an atom's unless the density has a maximum there.", "The values leave out spin–orbit coupling.", "The remaining notes are on the crystal's structure and ground state.", "r²SCAN can give a metal moments that are too large, or that the real one lacks, and can choose the wrong order.", "r²SCAN's large moments on V made several metals' volumes over 5% too large in our tests."], "structure": {"origin_choice": 2, "cell": {"a": 4.231, "c": 7.834}, "sites": [["Y", "2c", 0.25, 0.25, 0.3424], ["V", "2a", 0.75, 0.25, 0], ["Sn", "2c", 0.25, 0.25, 0.7582]], "relaxed_in": "r²SCAN", "starting_structure": "a guess, made by putting other elements into a known structure and scaling its cell"}, "values": {"mean_charges_e": {"Y": 1.54, "V": 0.43, "Sn": -1.97}, "mean_basin_volumes_Å3": {"Y": 17.8, "V": 16.4, "Sn": 35.9}}, "ground_state": {"method": "r²SCAN", "program": "our DFT code", "energy_above_hull_meV_per_atom": 112, "magnetic_order": "antiferromagnetic"}, "run_times": {"this_property": ["Our DFT code, r²SCAN single point with Bader charges (6 atoms, 648 k-points, spin-polarised): 74 s on 4 vCPUs (AMD EPYC)."]}}